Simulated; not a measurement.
{"formula": "Hf3Mn2Si3", "space_group": "Cmcm", "property": "altermagnetism and spin splitting", "method": {"name": "r²SCAN", "program": "dft", "known_error": "Its classing of a given order agreed with a second analysis for all 137 antiferromagnets in our tests, so it is as sure as the calculated order and structure."}, "notes": ["These values belong to the calculated collinear order, which may well not be the real one, and another order would have others.", "The values leave out spin–orbit coupling.", "The remaining notes are on the crystal's structure and ground state.", "r²SCAN can give a metal moments that are too large, or that the real one lacks, and can choose the wrong order."], "structure": {"cell": {"a": 3.795, "b": 10.447, "c": 12.895}, "sites": [["Hf", "4c", 0, 0.1388, 0.25], ["Hf", "8f", 0, 0.4308, 0.1163], ["Mn", "8f", 0, 0.2776, 0.5814], ["Si", "4c", 0, 0.8385, 0.25], ["Si", "8f", 0, 0.1009, 0.041]], "relaxed_in": "r²SCAN", "starting_structure": "a guess, made by putting other elements into another crystal's structure, and relaxing or resizing it with learned potentials"}, "values": {"is_altermagnet": false, "largest_spin_moment_within_a_sphere_μB": 2.74, "best_other_order_less_best_altermagnet_meV_per_magnetic_atom": -36}, "ground_state": {"method": "r²SCAN", "program": "dft", "energy_above_hull_meV_per_atom": 43, "magnetic_order": "antiferromagnetic"}, "notes_on_the_results": {"notes": ["In the calculated order, spins are parallel out to 4.35 Å, and opposed in all of the Mn–Mn pairs at 5.10 Å and in all at 5.56 Å. The real crystal's pattern can be another.", "It isn't an altermagnet, since a translation takes one spin's atoms to the other's, which makes the two spins' bands the same at every k-point. Of the orders that were searched, the best altermagnet lies 36 meV per Mn higher. That compares the best order of each sort on the structure and k-points of the search's rougher runs, and so leaves out what each gains by relaxing."]}}